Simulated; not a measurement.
{"material": "P-3m1 CaMg₂Sb₂(0001) on P-3m1 Ge₂Sb₂Te₅(0001)", "family": "junctions of semiconductors and insulators", "design": {"substrate": "Ge2Sb2Te5", "film": "CaMg2Sb2", "fit": 1}, "method": "One abrupt interface between two stoichiometric slabs in vacuum, at 0 K, with the film strained to the substrate. Indices are on the axes of each space group's standard setting. Each crystal was relaxed beforehand in r²SCAN+rVV10 in VASP. The learned potential PET-MAD ranked its faces and endings, and with D3 chose the arrangement, and but for magnetic metals and some other magnets set the film's thinning and inner displacements and each slab's far face, which DFT holds as they are. r²SCAN+rVV10 in our DFT code (PAW, 480 eV, dipole correction) relaxed up to 6 Å on each side of the interface, and the same atoms of each slab alone, for up to three pairs of endings. The values are those of the pair with the highest work of separation less the cost of its two cuts, which is the potential's less what the bare slabs gain in DFT. Band edges are those of the unstrained bulk crystals in HSE06, plus any spin–orbit shift from r²SCAN in VASP, lined up by the atoms' potentials in each slab's middle, and followed to the interface along any field there.", "check_against_measurements": {"summary": "The valence offsets were compared with published measurements on 103 pairs, whatever face was measured, and the conduction offsets on 40, many of them derived from measured gaps. They were 0.91 and 0.93 eV off (root mean square). Half of the valence offsets were within 0.38 eV, but 19 missed by over 1 eV, and the worst by 3.9 eV. Sorted afterwards, those with a face that is said to be made neutral by a partly filled plane, or with a warning of a field, did no better than predicting no change, and those with a gap of over 6 eV were about 1.2 eV off. The work and the dipole are unchecked. About a fifth of the library was added after this comparison: most of its magnets, ordered alloys and semimetals, every crystal of over 24 atoms, and those with Pr, Nd or a noble gas.", "properties": {"valence offset": {"bar": "missed, with a mean error in a change of 0.92 eV, against a bar of 0.35 and 1.76 for predicting no change", "least_change_taken_as_resolved": "0.95 eV"}, "conduction offset": {"bar": "missed, with a mean error in a change of 0.70 eV, against a bar of 0.35 and 1.42 for predicting no change", "least_change_taken_as_resolved": "0.95 eV"}}}, "warnings": ["Spin–orbit coupling may close or invert Ge₂Sb₂Te₅'s gap, which these edges don't allow for, so they may be out by a few tenths of an eV.", "Ge₂Sb₂Te₅ is a small ordered cell, which stands for a crystal whose mixed atoms are usually disordered. Its gap and band edges may differ from a random one's by a few tenths of an eV.", "Nothing tests how far the two crystals would react in time, or whether this interface could be grown. Other faces, endings or oxygen contents can give very different values."], "substrate": {"formula": "Ge2Sb2Te5", "space_group": "P-3m1", "lattice_lengths_A": [4.243, 4.243, 17.33], "face": "(0001)", "cells_in_the_ending": 1, "outer_planes_before_relaxing": "Te, Sb at 1.7 Å", "on_the_relaxed_bare_face": "each element's outermost atom lies at a depth of 0.0 Å for Te, 1.7 Å for Sb and 5.4 Å for Ge", "hse06_gap_eV": 0.33, "r2scan_rvv10_gap_without_spin_orbit_coupling_eV": 0.37, "spin_orbit_coupling_included": true, "bare_ionisation_energy_eV": 4.65, "bare_electron_affinity_eV": 4.32}, "film": {"formula": "CaMg2Sb2", "space_group": "P-3m1", "lattice_lengths_A": [4.652, 4.652, 7.538], "face": "(0001)", "cells_in_the_ending": 1, "outer_planes_before_relaxing": "Mg, Sb at 0.9 Å, Ca at 2.8 Å", "on_the_relaxed_bare_face": "each element's outermost atom lies at a depth of 0.0 Å for Mg, 0.5 Å for Sb and 2.4 Å for Ca", "note": "The lattice lengths are the unstrained crystal's, and the bare levels the strained film's.", "hse06_gap_eV": 1.17, "r2scan_rvv10_gap_without_spin_orbit_coupling_eV": 1.15, "spin_orbit_coupling_included": true, "bare_ionisation_energy_eV": 4.26, "bare_electron_affinity_eV": 3.09}, "fit": "7 cells of CaMg₂Sb₂(0001) on 9 of Ge₂Sb₂Te₅(0001), with [41-50] along [11-20], in 140.3 Å² and 267 atoms; the film is strained by +3.4% and +3.4% in the plane and −2.0% along its normal", "values": {"valence_offset_eV": 0.32, "conduction_offset_eV": 1.16, "work_of_separation_J_per_m2": 0.39, "shortest_distance_across_A": 2.93, "interface_dipole_eV": -0.07, "alignment": "staggered (type II), with the lower conduction edge in Ge₂Sb₂Te₅ and the higher valence edge in CaMg₂Sb₂"}, "standard_errors": {}, "definitions": {"valence_offset_eV": "The film's valence edge less the substrate's.", "conduction_offset_eV": "The film's conduction edge less the substrate's.", "work_of_separation_J_per_m2": "The energy to part the interface into two relaxed slabs, with the film still strained.", "shortest_distance_across_A": "The shortest distance between an atom of the substrate and one of the film.", "interface_dipole_eV": "How far joining raises the film's levels against the substrate's, from where a common vacuum level puts them."}, "search": ["the learned potential PET-MAD, with D3's dispersion, relaxed 32 placings, and has a work of separation of 0.46 J/m² for this one", "Ge₂Sb₂Te₅ ends, before relaxing and in one cell of its face, in Te, Sb at 1.7 Å", "CaMg₂Sb₂ ends, before relaxing and in one cell of its face, in Mg, Sb at 0.9 Å, Ca at 2.8 Å"], "other_endings": [], "bonding": "shortest distance across 2.93 Å (Mg–Te, the film's atom first); contacts within 1.17 times their covalent radii and 0.7 Å of both atoms' shortest: Mg–Te 5.0 per nm² at 2.93–3.13 Å", "structure": {"cell_A": [[12.73, 0.0, 0.0], [-6.365, 11.024, 0.0], [0.0, 0.0, 67.2]], "symbols": "Te Sb Te Ge Te Ge Te Sb Te Te Sb Te Ge Te Ge Te Sb Te Te Sb Te Ge Te Ge Te Sb Te Te Sb Te Ge Te Ge Te Sb Te Te Sb Te Ge Te Ge Te Sb Te Te Sb Te Ge Te Ge Te Sb Te Te Sb Te Ge Te Ge Te Sb Te Te Sb Te Ge Te Ge Te Sb Te Te Sb Te Ge Te Ge Te Sb Te Te Sb Te Ge Te Ge Te Sb Te Te Sb Te Ge Te Ge Te Sb Te Te Sb Te Ge Te Ge Te Sb Te Te Sb Te Ge Te Ge Te Sb Te Te Sb Te Ge Te Ge Te Sb Te Te Sb Te Ge Te Ge Te Sb Te Te Sb Te Ge Te Ge Te Sb Te Te Sb Te Ge Te Ge Te Sb Te Te Sb Te Ge Te Ge Te Sb Te Mg Sb Ca Sb Mg Mg Sb Ca Sb Mg Mg Sb Ca Sb Mg Mg Sb Ca Sb Mg Mg Sb Ca Sb Mg Mg Sb Ca Sb Mg Mg Sb Ca Sb Mg Mg Sb Ca Sb Mg Mg Sb Ca Sb Mg Mg Sb Ca Sb Mg Mg Sb Ca Sb Mg Mg Sb Ca Sb Mg Mg Sb Ca Sb Mg Mg Sb Ca Sb Mg Mg Sb Ca Sb Mg Mg Sb Ca Sb Mg Mg Sb Ca Sb Mg Mg Sb Ca Sb Mg Mg Sb Ca Sb Mg Mg Sb Ca Sb Mg Mg Sb Ca Sb Mg", "substrate_atoms": 162, "positions_from_the_learned_potential_A": [[2.12, 1.23, 6.62], [0.01, 0.0, 8.32], [0.0, 2.45, 10.34], [2.12, 1.22, 12.0], [0.0, 0.0, 13.72], [0.0, 2.45, 15.44], [2.12, 1.22, 17.1], [0.0, 0.0, 19.13], [0.0, 2.45, 20.83], [2.12, 1.22, 23.94], [0.0, 0.0, 25.64], [0.0, 2.45, 27.67], [2.12, 1.22, 29.33], [0.0, 0.0, 31.05], [0.0, 2.45, 32.77], [2.17, 1.2, 34.47], [6.35, 10.91, 36.43], [-0.06, 2.57, 38.23], [0.0, 4.9, 6.62], [-2.12, 3.68, 8.32], [-2.12, 6.13, 10.34], [0.0, 4.9, 12.0], [-2.12, 3.67, 13.72], [-2.12, 6.12, 15.44], [0.0, 4.9, 17.1], [-2.12, 3.67, 19.13], [-2.12, 6.12, 20.83], [0.0, 4.9, 23.94], [-2.12, 3.67, 25.64], [-2.12, 6.12, 27.67], [0.0, 4.9, 29.33], [-2.12, 3.67, 31.05], [-2.12, 6.12, 32.77], [-0.0, 4.91, 34.46], [-2.09, 3.67, 36.45], [-2.13, 6.23, 38.2], [-2.12, 8.58, 6.62], [-4.24, 7.35, 8.32], [-4.24, 9.8, 10.34], [-2.12, 8.57, 12.0], [-4.24, 7.35, 13.72], [-4.24, 9.8, 15.44], [-2.12, 8.57, 17.1], [-4.24, 7.35, 19.13], [-4.24, 9.8, 20.83], [-2.12, 8.57, 23.94], [-4.24, 7.35, 25.64], [-4.24, 9.8, 27.67], [-2.12, 8.57, 29.33], [-4.24, 7.35, 31.05], [-4.24, 9.8, 32.77], [-2.17, 8.55, 34.47], [-4.14, 7.4, 36.43], [-4.25, 9.8, 38.19], [6.37, 1.23, 6.62], [4.25, 0.0, 8.32], [4.25, 2.45, 10.34], [6.36, 1.22, 12.0], [4.24, 0.0, 13.72], [4.24, 2.45, 15.44], [6.36, 1.22, 17.1], [4.24, 0.0, 19.13], [4.24, 2.45, 20.83], [6.36, 1.22, 23.94], [4.24, 0.0, 25.64], [4.24, 2.45, 27.67], [6.36, 1.22, 29.33], [4.24, 0.0, 31.05], [4.24, 2.45, 32.77], [6.4, 1.17, 34.47], [4.15, 0.07, 36.43], [4.15, 2.4, 38.2], [4.25, 4.9, 6.62], [2.13, 3.68, 8.32], [2.12, 6.13, 10.34], [4.24, 4.9, 12.0], [2.12, 3.67, 13.72], [2.12, 6.12, 15.44], [4.24, 4.9, 17.1], [2.12, 3.67, 19.13], [2.12, 6.12, 20.83], [4.24, 4.9, 23.94], [2.12, 3.67, 25.64], [2.12, 6.12, 27.67], [4.24, 4.9, 29.33], [2.12, 3.67, 31.05], [2.12, 6.12, 32.77], [4.23, 4.89, 34.46], [2.03, 3.69, 36.43], [2.12, 6.13, 38.13], [2.12, 8.58, 6.62], [0.01, 7.35, 8.32], [0.0, 9.8, 10.34], [2.12, 8.57, 12.0], [0.0, 7.35, 13.72], [0.0, 9.8, 15.44], [2.12, 8.57, 17.1], [0.0, 7.35, 19.13], [0.0, 9.8, 20.83], [2.12, 8.57, 23.94], [0.0, 7.35, 25.64], [0.0, 9.8, 27.67], [2.12, 8.57, 29.33], [0.0, 7.35, 31.05], [0.0, 9.8, 32.77], [2.13, 8.57, 34.45], [0.05, 7.41, 36.43], [0.14, 9.79, 38.23], [10.61, 1.23, 6.62], [8.49, 0.0, 8.32], [8.49, 2.45, 10.34], [10.61, 1.22, 12.0], [8.49, 0.0, 13.72], [8.49, 2.45, 15.44], [10.61, 1.22, 17.1], [8.49, 0.0, 19.13], [8.49, 2.45, 20.83], [10.61, 1.22, 23.94], [8.49, 0.0, 25.64], [8.49, 2.45, 27.67], [10.61, 1.22, 29.33], [8.49, 0.0, 31.05], [8.49, 2.45, 32.77], [10.64, 1.28, 34.47], [2.11, 10.99, 36.45], [8.49, 2.45, 38.12], [8.49, 4.9, 6.62], [6.37, 3.68, 8.32], [6.37, 6.13, 10.34], [8.49, 4.9, 12.0], [6.36, 3.67, 13.72], [6.36, 6.12, 15.44], [8.49, 4.9, 17.1], [6.36, 3.67, 19.13], [6.36, 6.12, 20.83], [8.49, 4.9, 23.94], [6.36, 3.67, 25.64], [6.36, 6.12, 27.67], [8.49, 4.9, 29.33], [6.36, 3.67, 31.05], [6.36, 6.12, 32.77], [8.42, 4.9, 34.47], [6.34, 3.7, 36.45], [6.28, 6.02, 38.22], [6.37, 8.58, 6.62], [4.25, 7.35, 8.32], [4.25, 9.8, 10.34], [6.36, 8.57, 12.0], [4.24, 7.35, 13.72], [4.24, 9.8, 15.44], [6.36, 8.57, 17.1], [4.24, 7.35, 19.13], [4.24, 9.8, 20.83], [6.36, 8.57, 23.94], [4.24, 7.35, 25.64], [4.24, 9.8, 27.67], [6.36, 8.57, 29.33], [4.24, 7.35, 31.05], [4.24, 9.8, 32.77], [6.36, 8.63, 34.47], [4.26, 7.27, 36.43], [4.34, 9.75, 38.2], [6.71, 7.68, 60.58], [-3.29, 7.16, 60.08], [-4.19, 9.79, 58.18], [6.72, 7.68, 56.43], [-3.28, 7.16, 55.56], [6.72, 7.68, 53.54], [-3.28, 7.16, 52.67], [-4.19, 9.78, 50.86], [6.72, 7.68, 49.05], [-3.28, 7.16, 48.17], [6.72, 7.68, 46.16], [-3.28, 7.16, 45.31], [-4.2, 9.79, 43.48], [6.74, 7.72, 41.69], [-3.26, 7.13, 40.87], [2.16, 6.1, 60.58], [4.89, 5.58, 60.08], [3.99, 8.21, 58.18], [2.17, 6.11, 56.43], [4.9, 5.58, 55.56], [2.17, 6.11, 53.54], [4.9, 5.58, 52.67], [3.99, 8.21, 50.86], [2.17, 6.11, 49.05], [4.9, 5.58, 48.17], [2.17, 6.11, 46.16], [4.9, 5.58, 45.31], [4.01, 8.22, 43.48], [2.17, 6.11, 41.77], [4.95, 5.59, 40.91], [5.8, 2.95, 60.58], [8.53, 2.43, 60.08], [7.63, 5.06, 58.18], [5.81, 2.96, 56.43], [8.54, 2.43, 55.56], [5.81, 2.96, 53.54], [8.54, 2.43, 52.67], [7.63, 5.06, 50.86], [5.81, 2.96, 49.05], [8.54, 2.43, 48.17], [5.81, 2.96, 46.16], [8.54, 2.43, 45.32], [7.63, 5.08, 43.5], [5.81, 2.99, 41.78], [8.53, 2.44, 41.03], [-2.38, 4.53, 60.58], [0.35, 4.01, 60.08], [-0.56, 6.64, 58.18], [-2.38, 4.53, 56.43], [0.35, 4.01, 55.56], [-2.38, 4.53, 53.54], [0.35, 4.01, 52.67], [-0.56, 6.63, 50.86], [-2.38, 4.53, 49.05], [0.35, 4.01, 48.17], [-2.38, 4.53, 46.16], [0.36, 4.01, 45.3], [-0.57, 6.65, 43.48], [-2.36, 4.52, 41.78], [0.32, 3.97, 40.9], [1.26, 1.38, 60.58], [3.98, 0.86, 60.08], [3.08, 3.49, 58.18], [1.26, 1.38, 56.43], [3.99, 0.86, 55.56], [1.26, 1.38, 53.54], [3.99, 0.86, 52.67], [3.08, 3.48, 50.86], [1.26, 1.38, 49.05], [3.99, 0.86, 48.17], [1.26, 1.38, 46.16], [3.99, 0.86, 45.31], [3.07, 3.47, 43.49], [1.27, 1.35, 41.69], [4.0, 0.91, 40.86], [-1.47, 9.25, 60.58], [1.26, 8.73, 60.08], [6.72, 0.34, 58.18], [-1.47, 9.26, 56.43], [1.26, 8.73, 55.56], [-1.47, 9.26, 53.54], [1.26, 8.73, 52.67], [6.72, 0.33, 50.86], [-1.47, 9.26, 49.05], [1.26, 8.73, 48.17], [-1.47, 9.26, 46.16], [1.26, 8.73, 45.3], [6.7, 0.33, 43.5], [-1.51, 9.28, 41.69], [1.23, 8.78, 40.9], [3.07, 10.83, 60.58], [5.8, 10.3, 60.08], [11.26, 1.91, 58.18], [3.08, 10.83, 56.43], [5.81, 10.31, 55.56], [3.08, 10.83, 53.54], [5.81, 10.31, 52.67], [11.26, 1.91, 50.86], [3.08, 10.83, 49.05], [5.81, 10.31, 48.17], [3.08, 10.83, 46.16], [5.81, 10.31, 45.31], [11.28, 1.89, 43.5], [3.05, 10.84, 41.78], [5.76, 10.3, 40.86]], "relaxed_positions_A": [[2.12, 1.23, 6.62], [0.01, 0.0, 8.32], [0.0, 2.45, 10.34], [2.12, 1.22, 12.0], [0.0, 0.0, 13.72], [0.0, 2.45, 15.44], [2.12, 1.22, 17.1], [0.0, 0.0, 19.13], [0.0, 2.45, 20.83], [2.12, 1.22, 23.94], [0.0, 0.0, 25.64], [0.0, 2.45, 27.67], [2.12, 1.22, 29.33], [0.0, 0.0, 31.05], [0.0, 2.45, 32.77], [2.16, 1.21, 34.46], [6.35, 10.92, 36.43], [-0.04, 2.53, 38.24], [0.0, 4.9, 6.62], [-2.12, 3.68, 8.32], [-2.12, 6.13, 10.34], [0.0, 4.9, 12.0], [-2.12, 3.67, 13.72], [-2.12, 6.12, 15.44], [0.0, 4.9, 17.1], [-2.12, 3.67, 19.13], [-2.12, 6.12, 20.83], [0.0, 4.9, 23.94], [-2.12, 3.67, 25.64], [-2.12, 6.12, 27.67], [0.0, 4.9, 29.33], [-2.12, 3.67, 31.05], [-2.12, 6.12, 32.77], [0.0, 4.9, 34.43], [-2.09, 3.68, 36.46], [-2.11, 6.19, 38.21], [-2.12, 8.58, 6.62], [-4.24, 7.35, 8.32], [-4.24, 9.8, 10.34], [-2.12, 8.57, 12.0], [-4.24, 7.35, 13.72], [-4.24, 9.8, 15.44], [-2.12, 8.57, 17.1], [-4.24, 7.35, 19.13], [-4.24, 9.8, 20.83], [-2.12, 8.57, 23.94], [-4.24, 7.35, 25.64], [-4.24, 9.8, 27.67], [-2.12, 8.57, 29.33], [-4.24, 7.35, 31.05], [-4.24, 9.8, 32.77], [-2.15, 8.55, 34.46], [-4.14, 7.4, 36.43], [-4.24, 9.8, 38.2], [6.37, 1.23, 6.62], [4.25, 0.0, 8.32], [4.25, 2.45, 10.34], [6.36, 1.22, 12.0], [4.24, 0.0, 13.72], [4.24, 2.45, 15.44], [6.36, 1.22, 17.1], [4.24, 0.0, 19.13], [4.24, 2.45, 20.83], [6.36, 1.22, 23.94], [4.24, 0.0, 25.64], [4.24, 2.45, 27.67], [6.36, 1.22, 29.33], [4.24, 0.0, 31.05], [4.24, 2.45, 32.77], [6.39, 1.18, 34.44], [4.15, 0.07, 36.44], [4.18, 2.42, 38.21], [4.25, 4.9, 6.62], [2.13, 3.68, 8.32], [2.12, 6.13, 10.34], [4.24, 4.9, 12.0], [2.12, 3.67, 13.72], [2.12, 6.12, 15.44], [4.24, 4.9, 17.1], [2.12, 3.67, 19.13], [2.12, 6.12, 20.83], [4.24, 4.9, 23.94], [2.12, 3.67, 25.64], [2.12, 6.12, 27.67], [4.24, 4.9, 29.33], [2.12, 3.67, 31.05], [2.12, 6.12, 32.77], [4.24, 4.89, 34.44], [2.04, 3.69, 36.44], [2.12, 6.12, 38.15], [2.12, 8.58, 6.62], [0.01, 7.35, 8.32], [0.0, 9.8, 10.34], [2.12, 8.57, 12.0], [0.0, 7.35, 13.72], [0.0, 9.8, 15.44], [2.12, 8.57, 17.1], [0.0, 7.35, 19.13], [0.0, 9.8, 20.83], [2.12, 8.57, 23.94], [0.0, 7.35, 25.64], [0.0, 9.8, 27.67], [2.12, 8.57, 29.33], [0.0, 7.35, 31.05], [0.0, 9.8, 32.77], [2.13, 8.57, 34.44], [0.04, 7.41, 36.45], [0.11, 9.79, 38.24], [10.61, 1.23, 6.62], [8.49, 0.0, 8.32], [8.49, 2.45, 10.34], [10.61, 1.22, 12.0], [8.49, 0.0, 13.72], [8.49, 2.45, 15.44], [10.61, 1.22, 17.1], [8.49, 0.0, 19.13], [8.49, 2.45, 20.83], [10.61, 1.22, 23.94], [8.49, 0.0, 25.64], [8.49, 2.45, 27.67], [10.61, 1.22, 29.33], [8.49, 0.0, 31.05], [8.49, 2.45, 32.77], [10.64, 1.26, 34.44], [2.09, 10.99, 36.45], [8.49, 2.45, 38.11], [8.49, 4.9, 6.62], [6.37, 3.68, 8.32], [6.37, 6.13, 10.34], [8.49, 4.9, 12.0], [6.36, 3.67, 13.72], [6.36, 6.12, 15.44], [8.49, 4.9, 17.1], [6.36, 3.67, 19.13], [6.36, 6.12, 20.83], [8.49, 4.9, 23.94], [6.36, 3.67, 25.64], [6.36, 6.12, 27.67], [8.49, 4.9, 29.33], [6.36, 3.67, 31.05], [6.36, 6.12, 32.77], [8.44, 4.9, 34.44], [6.33, 3.71, 36.45], [6.31, 6.04, 38.23], [6.37, 8.58, 6.62], [4.25, 7.35, 8.32], [4.25, 9.8, 10.34], [6.36, 8.57, 12.0], [4.24, 7.35, 13.72], [4.24, 9.8, 15.44], [6.36, 8.57, 17.1], [4.24, 7.35, 19.13], [4.24, 9.8, 20.83], [6.36, 8.57, 23.94], [4.24, 7.35, 25.64], [4.24, 9.8, 27.67], [6.36, 8.57, 29.33], [4.24, 7.35, 31.05], [4.24, 9.8, 32.77], [6.36, 8.61, 34.46], [4.26, 7.29, 36.45], [4.31, 9.76, 38.21], [6.71, 7.68, 60.6], [-3.29, 7.16, 60.1], [-4.2, 9.79, 58.2], [6.71, 7.69, 56.45], [-3.29, 7.16, 55.58], [6.71, 7.69, 53.56], [-3.29, 7.16, 52.69], [-4.2, 9.79, 50.88], [6.71, 7.69, 49.07], [-3.29, 7.16, 48.19], [6.71, 7.69, 46.18], [-3.29, 7.16, 45.31], [-4.2, 9.79, 43.51], [6.74, 7.72, 41.65], [-3.27, 7.14, 40.93], [2.16, 6.11, 60.6], [4.89, 5.59, 60.1], [3.98, 8.22, 58.2], [2.17, 6.11, 56.45], [4.9, 5.59, 55.58], [2.17, 6.11, 53.56], [4.89, 5.59, 52.69], [3.99, 8.21, 50.88], [2.17, 6.11, 49.07], [4.9, 5.59, 48.19], [2.17, 6.11, 46.18], [4.9, 5.59, 45.31], [4.0, 8.22, 43.51], [2.17, 6.11, 41.7], [4.94, 5.59, 40.96], [5.8, 2.96, 60.6], [8.53, 2.44, 60.1], [7.62, 5.07, 58.2], [5.8, 2.96, 56.45], [8.53, 2.44, 55.58], [5.8, 2.96, 53.56], [8.53, 2.44, 52.69], [7.62, 5.06, 50.88], [5.8, 2.96, 49.07], [8.53, 2.44, 48.19], [5.8, 2.96, 46.18], [8.53, 2.44, 45.31], [7.63, 5.07, 43.52], [5.81, 2.98, 41.72], [8.53, 2.44, 41.04], [-2.39, 4.54, 60.6], [0.34, 4.01, 60.1], [-0.56, 6.64, 58.2], [-2.38, 4.54, 56.45], [0.35, 4.01, 55.58], [-2.38, 4.54, 53.56], [0.35, 4.01, 52.69], [-0.56, 6.64, 50.88], [-2.38, 4.54, 49.07], [0.35, 4.01, 48.19], [-2.38, 4.54, 46.18], [0.35, 4.01, 45.3], [-0.57, 6.64, 43.51], [-2.37, 4.52, 41.72], [0.33, 3.97, 40.96], [1.25, 1.39, 60.6], [3.98, 0.86, 60.1], [3.08, 3.49, 58.2], [1.26, 1.39, 56.45], [3.99, 0.86, 55.58], [1.26, 1.39, 53.56], [3.99, 0.86, 52.69], [3.08, 3.49, 50.88], [1.26, 1.39, 49.07], [3.99, 0.86, 48.19], [1.26, 1.39, 46.18], [3.98, 0.86, 45.31], [3.08, 3.47, 43.51], [1.27, 1.35, 41.65], [3.99, 0.9, 40.93], [-1.48, 9.26, 60.6], [1.25, 8.74, 60.1], [6.71, 0.34, 58.2], [-1.47, 9.26, 56.45], [1.26, 8.74, 55.58], [-1.47, 9.26, 53.56], [1.26, 8.74, 52.69], [6.71, 0.34, 50.88], [-1.47, 9.26, 49.07], [1.26, 8.74, 48.19], [-1.47, 9.26, 46.18], [1.26, 8.74, 45.3], [6.7, 0.34, 43.52], [-1.51, 9.27, 41.66], [1.23, 8.77, 40.96], [3.07, 10.83, 60.6], [5.8, 10.31, 60.1], [11.26, 1.92, 58.2], [3.08, 10.84, 56.45], [5.81, 10.31, 55.58], [3.08, 10.84, 53.56], [5.8, 10.31, 52.69], [11.26, 1.91, 50.88], [3.08, 10.84, 49.07], [5.81, 10.31, 48.19], [3.08, 10.84, 46.18], [5.81, 10.31, 45.31], [11.27, 1.9, 43.52], [3.05, 10.83, 41.72], [5.77, 10.3, 40.92]], "largest_force_eV_per_A": 0.01}, "run_times": ["structure search with the learned potential PET-MAD and D3 (267 atoms): 301 s on 16 vCPUs (AMD EPYC).", "r²SCAN+rVV10 potentials and edges of a bulk crystal in our DFT code, 2 runs (5 to 9 atoms): 6 to 9 s each on 16 vCPUs (AMD EPYC, Intel Xeon).", "HSE06 band edges of a bulk crystal in our DFT code, 2 runs (5 to 9 atoms): 7 to 17 s each on 16 vCPUs (AMD EPYC).", "r²SCAN+rVV10 relaxation of a slab in our DFT code (267 atoms): 864 s on 60 vCPUs (AMD EPYC).", "r²SCAN+rVV10 single point of a slab in our DFT code (267 atoms): 511 s on 60 vCPUs (Intel Xeon).", "r²SCAN+rVV10 relaxation of a slab in our DFT code, 2 runs (105 to 162 atoms): 78 to 160 s each on 16 vCPUs (AMD EPYC, Intel Xeon).", "r²SCAN+rVV10 single point of a slab in our DFT code, 2 runs (105 to 162 atoms): 80 to 96 s each on 16 vCPUs (AMD EPYC).", "r²SCAN+rVV10 relaxation of a slab in our DFT code, with no result as it stopped with an error, 2 runs: 740 to 756 s each on 16 vCPUs (AMD EPYC).", "r²SCAN+rVV10 single point of a slab in our DFT code, with no result as it stopped with an error, 2 runs: 530 to 690 s each on 16 vCPUs (AMD EPYC, Intel Xeon)."]}